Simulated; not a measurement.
{"formula": "NbAsO4", "space_group": "P-1", "property": "band gap", "method": {"name": "HSE06, without phonons or spin–orbit coupling, but for the values that name the coupling", "program": "dft", "known_error": "In our tests on 25 oxides of early transition metals to which it gave 2 to 4 eV, HSE06 missed the measured gap, mostly an edge of absorption, by 0.4 eV on average, and was usually too wide."}, "values": {"band_gap_eV": 3.38, "gap_type": "direct", "valence_top_at": "Γ", "conduction_bottom_at": "Γ", "least_direct_gap_eV": 3.38, "band_gap_with_spin_orbit_eV": 3.37}, "structure": {"cell": {"a": 5.44, "b": 7.594, "c": 8.227, "alpha": 102.59, "beta": 91.48, "gamma": 92.86}, "sites": [["Nb", "2i", 0.2337, 0.3371, 0.1951], ["Nb", "2i", 0.2465, 0.3322, 0.6696], ["As", "2i", 0.1289, 0.8604, 0.1378], ["As", "2i", 0.2952, 0.8779, 0.6698], ["O", "2i", 0.0219, 0.9211, 0.8133], ["O", "2i", 0.0647, 0.8068, 0.3305], ["O", "2i", 0.0707, 0.551, 0.7463], ["O", "2i", 0.1483, 0.2784, 0.9586], ["O", "2i", 0.2696, 0.3367, 0.4522], ["O", "2i", 0.3979, 0.1024, 0.6756], ["O", "2i", 0.4449, 0.5385, 0.2144], ["O", "2i", 0.4875, 0.161, 0.1796]], "relaxed_in": "r²SCAN", "starting_structure": "a guess, made by putting other elements into another crystal's structure, and relaxing or resizing it with learned potentials"}, "ground_state": {"method": "r²SCAN", "program": "dft", "energy_above_hull_meV_per_atom": 19, "band_gap_eV": 2.61, "magnetic_order": "none"}, "notes_on_the_results": {"notes": ["The gap with spin–orbit coupling is HSE06's, less the 0.01 eV that the coupling takes from the gap in r²SCAN on this structure."]}, "run_times": {"this_property": ["HSE06 single point with band energies (24 atoms, 30 k-points, bands at 7 k-points): 45 s on 16 vCPUs (Intel Xeon).", "r²SCAN+SOC single point with band energies (24 atoms, 30 k-points, with a search for the band edges over many further k-points): 46 s on 16 vCPUs (Intel Xeon).", "Together these used 24 vCPU-minutes.", "Of these, the runs added for a study of the band edges with spin–orbit coupling (methods run: r²SCAN+SOC) used 12 vCPU-minutes.", "A calculation may also rest on runs that weren't added for it."]}}